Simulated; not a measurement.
{"formula": "YMnNiC2", "space_group": "I-4m2", "property": "plasma frequency and Fermi velocity", "method": {"name": "r²SCAN", "program": "The DFT code and BoltzTraP2 26.3.1", "known_error": "In our tests on 28 metals, its plasma frequencies missed the measured ones by 13% in the median and were mostly too high, most of all in the magnets Fe and FeSn, at 1.7 and 2.6 times the measured."}, "notes": ["BoltzTraP2 interpolated the bands from 338 irreducible k-points. The sums over the Fermi surface are at 300 K, without spin–orbit coupling. The plasma frequency is Drude's, unscreened. All electrons are taken to have one mean free path λ, which isn't calculated. Correlations that make electrons heavier are left out."], "values": {"plasma_frequency_eV": 3.97, "rms_fermi_velocity_1e5_m_per_s": 4.01, "resistivity_times_mean_free_path_1e-16_ohm_m2": 12.9, "lowest_plasma_frequency_eV": 3.95, "highest_plasma_frequency_eV": 3.98, "resistivity_times_mean_free_path_along_best_axis_1e-16_ohm_m2": 12.0, "resistivity_times_mean_free_path_along_worst_axis_1e-16_ohm_m2": 13.5}, "structure": {"cell": {"a": 3.374, "c": 9.964}, "sites": [["Y", "2a", 0, 0, 0], ["Mn", "2c", 0, 0.5, 0.25], ["Ni", "2d", 0, 0.5, 0.75], ["C", "4e", 0, 0, 0.3486]], "relaxed_in": "r²SCAN", "starting_structure": "a guess, made by putting other elements into a known structure and scaling its cell"}, "ground_state": {"method": "r²SCAN", "program": "dft", "energy_above_hull_meV_per_atom": 255, "magnetic_order": "none"}, "notes_on_the_results": {"notes": ["The plasma frequency is 3.98 eV in the ab plane and 3.95 along c, with a root mean square of 3.97. On their own k-mesh, these sums have 0.43 states per eV and atom at the Fermi level.", "The resistivity times λ is 13.5 × 10⁻¹⁶ Ω m² in the ab plane and 12.0 along c, with a harmonic mean of 12.9."]}, "run_times": {"this_property": ["r²SCAN single point with band energies, 3 runs (5 atoms, 800 k-points): from 11 s (bands at 117 k-points) to 17 s (bands at 320 k-points) on 4 vCPUs (AMD EPYC), summing to 43 s.", "BoltzTraP2, band interpolation and Boltzmann transport, 2 runs (5 atoms, 5 bands): 4 s (117 irreducible k-points) and 5 s (338 irreducible k-points) on 4 vCPUs (AMD EPYC).", "Together these used 3.5 vCPU-minutes."]}}